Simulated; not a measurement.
{"property": "nucleation of a metal on a surface: a small cluster, flat against heaped", "metal": "Mo", "atoms": 4, "substrate": "monolayer 1T-HfS₂", "series": ["Mo clusters on monolayer 1T-HfS₂, by the number of atoms", "Clusters of 4 atoms on monolayer 1T-HfS₂, by the metal", "Clusters of 4 Mo atoms, by the substrate"], "slab": "It's one free-standing layer. Its cell has 48 atoms.", "method": "Plane-wave PAW DFT, with a dipole correction, a 2×2 k-mesh and 0.03 eV of Gaussian smearing, from which the energies are extrapolated to none. r²SCAN+rVV10 (cutoff 450 eV) chose the structures. PBEsol (420 eV) and rev-vdW-DF2 (420 eV) relaxed those again wherever they give a value, with no wider search. Each of these has its own lattice constant. HSE06+D3(BJ) (420 eV) gives single points on r²SCAN+rVV10's structures. In the DFT code each final energy had a search for lower electronic states with collinear spins, which doesn't try every magnetic order. There is no spin–orbit, zero-point or thermal term, and no vibrations were calculated. The free atom is in each method's lowest state, which needn't be the real atom's.", "search": "The learned potentials PET-MAD-S v1.6.0 and PET-OMat-S v1.0.0 (with D3) and a third one relaxed 450 random, grown and altered starts, and any that split or came within 4.3 Å of its periodic image was dropped. r²SCAN+rVV10 at 450 eV on a 1×1 k-mesh shifted off Γ began to relax 23 of their low structures, and went on with 4, of which 3 had the full settings. A potential also chose some of the relaxations' steps, but every structure here ends on DFT's own forces (at most 0.06 eV/Å, or 0.08 in the other relaxed methods).", "definitions": "A cluster is heaped if an atom sits on top of others, or stands over 1.2 Å above one and clearly further from the slab, so an upright one counts. Any other is called flat, and can be tilted, puckered or even three-dimensional. Either may be a saddle. One under which a bond of the slab has parted counts apart, as reacted. Reactions, alloying and defects weren't searched for. But for their difference, the energies are of the lower of flat and heaped, and a positive binding is a gain.", "known_errors": "This method missed our own marks against measurements. In r²SCAN+rVV10, dimers' binding on metals had a median error of 47% (0.09 eV; always guessing the measured median gives 34%), too strong in 6 of 14, with the right sign in 10 of 11 changes over 0.1 eV. Lone atoms' binding, nearly all on metals, had a median error of 26% (0.53 eV; always guessing the measured median gives 15%), too strong in 21 of 26, with the right sign in 48 of 62 changes over 0.1 eV. Whether the flat cluster of six is the lower gave the observed wetting in 50 of 59 pairs, and wrongly said 'wets' in 9 and 'does not wet' in 0, while guessing that metals alone are wetted gets 50. No nitride, silica or passivated face was among these. A search of twice the effort from another seed, on 25 random pairs of this sort, ended over 0.1 eV lower for 8 of 129 structures and as much higher for 1 (by at most 1.2 eV, or 11% of that one's binding against free atoms). It found 6 forms that the first hadn't, and missed 3. With a denser mesh (and a metal one layer thicker) or a wider sheet, the binding per atom of 12 clusters of four against free atoms moved by at most 0.09 eV (2%). Heaped less flat moved by at most 0.11 eV (10% of its mean size), but for one case whose new search missed the lowest heap, by 2.0 eV.", "doubts": ["Some of these results are doubtful; see the notes after them."], "note": "Its flat form's atoms differ in height by 1.6 Å, so that form isn't a level layer.", "energies_eV": {"heaped less flat, for the whole cluster (positive if flat is lower)": {"r²SCAN+rVV10": -0.57, "PBEsol": -0.61, "rev-vdW-DF2": -0.61, "HSE06+D3(BJ)": -0.43}, "binding per atom, against lone adatoms": {"r²SCAN+rVV10": 0.42, "PBEsol": 0.33, "rev-vdW-DF2": 0.43, "HSE06+D3(BJ)": 0.16}, "binding of the last atom, against a lone adatom": {"r²SCAN+rVV10": 1.44, "PBEsol": 1.53, "rev-vdW-DF2": 1.55}, "energy per atom over the bulk metal": {"r²SCAN+rVV10": 2.49, "PBEsol": 2.16, "rev-vdW-DF2": 2.25}, "binding per atom, against free atoms": {"r²SCAN+rVV10": 3.5, "PBEsol": 4.96, "rev-vdW-DF2": 4.51, "HSE06+D3(BJ)": 3.47}, "binding against two clusters, of 2 and 2 atoms": {"r²SCAN+rVV10": 2.87, "PBEsol": 3.14, "rev-vdW-DF2": 2.91, "HSE06+D3(BJ)": 2.36}}, "agreement_on_the_sign": {"heaped less flat, for the whole cluster (positive if flat is lower)": "all 4 methods agree", "binding per atom, against lone adatoms": "all 4 methods agree"}, "reacted_over_the_lowest_intact_in_r²SCAN+rVV10_eV": -0.43, "structures_in_r²SCAN+rVV10": {"surface_cell_ang": [[14.53, 0.0], [7.27, 12.59]], "flat": {"shape": "three-dimensional", "raised_atoms": 0, "distances_between_neighbours_ang": [2.28, 2.46, 2.46, 2.64, 2.64], "each_atom's_nearest_in_the_slab_ang": ["S 2.62", "S 2.32, S 2.41, S 2.44", "S 2.32, S 2.41, S 2.44", "S 2.46, S 2.46, Hf 2.77"], "heights_over_the_clean_slab's_highest_atom_but_H_ang": [2.61, 0.98, 0.98, 1.44], "largest_move_of_a_slab_atom_but_H_ang": 0.3, "bader_charge_e": 1.74, "atoms'_Hirshfeld_moments_muB": [0.0, 0.6, -0.6, 0.0], "moment_of_the_cell_muB": 0.0, "highest_filled_and_lowest_empty_level_on_the_mesh_from_the_vacuum_eV": [-4.51, -4.08], "binding_within_the_cluster_lifted_off_and_frozen_eV": 6.05, "binding_of_that_frozen_cluster_to_the_slab_eV": 7.37, "distance_to_its_periodic_image_ang": 10.9, "atoms_from_its_middle_ang": ["Mo 0.47 0.27 1.11", "Mo 1.29 -1.37 -0.52", "Mo -0.54 1.80 -0.52", "Mo -1.23 -0.71 -0.07"], "nearest_slab_atoms_ang": ["S 1.42 0.82 -1.27", "S 3.20 -2.51 -1.45", "S -0.57 4.03 -1.45", "S -2.62 0.84 -1.37", "S -0.58 -2.68 -1.37", "Hf -0.50 -0.29 -2.71", "Hf 1.25 2.81 -2.90", "Hf 3.05 -0.32 -2.90", "Hf -2.37 2.82 -2.95", "Hf 1.26 -3.46 -2.95"]}, "heaped": {"shape": "three-dimensional", "raised_atoms": 1, "distances_between_neighbours_ang": [2.39, 2.41, 2.42, 2.82, 2.82, 2.82], "each_atom's_nearest_in_the_slab_ang": ["S 2.34, S 2.34, S 2.61", "S 2.34, S 2.34, S 2.61", "S 3.58", "S 2.34, S 2.34, S 2.61"], "heights_over_the_clean_slab's_highest_atom_but_H_ang": [0.9, 0.9, 2.67, 0.9], "largest_move_of_a_slab_atom_but_H_ang": 0.41, "bader_charge_e": 1.75, "atoms'_Hirshfeld_moments_muB": [0.6, 0.6, -0.8, 0.6], "moment_of_the_cell_muB": 1.5, "work_function_eV": 4.3, "binding_within_the_cluster_lifted_off_and_frozen_eV": 5.7, "binding_of_that_frozen_cluster_to_the_slab_eV": 8.29, "distance_to_its_periodic_image_ang": 11.7, "atoms_from_its_middle_ang": ["Mo -1.42 -0.81 -0.44", "Mo 1.41 -0.81 -0.44", "Mo 0.01 0.00 1.33", "Mo 0.00 1.63 -0.44"], "nearest_slab_atoms_ang": ["S -2.16 1.25 -1.26", "S 0.00 -2.49 -1.26", "S 2.16 1.25 -1.26", "S -3.56 -2.05 -1.25", "S 0.00 4.11 -1.25", "S 3.56 -2.05 -1.25", "Hf 0.00 0.00 -2.77"]}, "reacted": {"shape": "planar", "distances_between_neighbours_ang": [2.59, 2.66, 2.71, 2.77], "each_atom's_nearest_in_the_slab_ang": ["S 2.36, S 2.40, S 2.58", "S 2.38, S 2.42, S 2.52", "S 2.41, S 2.42, S 2.54, Hf 2.68, S 2.70", "S 2.27, S 2.35, S 2.35"], "heights_over_the_clean_slab's_highest_atom_but_H_ang": [0.16, 0.48, -0.28, 1.25], "slab_bonds_parted": {"Hf–S": 5}, "largest_move_of_a_slab_atom_but_H_ang": 1.69, "bader_charge_e": 1.83, "atoms'_Hirshfeld_moments_muB": [0.1, 0.2, 0.0, 1.3], "moment_of_the_cell_muB": 2.0, "highest_filled_and_lowest_empty_level_on_the_mesh_from_the_vacuum_eV": [-4.92, -4.58], "distance_to_its_periodic_image_ang": 9.6, "atoms_from_its_middle_ang": ["Mo -0.84 1.53 -0.24", "Mo 0.28 -0.78 0.08", "Mo -2.27 -0.72 -0.68", "Mo 2.83 -0.02 0.84"], "nearest_slab_atoms_ang": ["S 0.95 1.17 1.26", "S 2.42 -2.09 -0.18", "S 4.35 1.24 -0.43", "S -3.23 1.44 -0.18", "S -1.18 -2.71 0.14", "S -2.98 -0.98 -3.11", "S -1.09 4.08 -0.53", "Hf -0.79 0.26 -2.69", "S -4.64 -1.95 -0.30", "Hf 2.44 -0.04 -1.86", "Hf -2.93 -3.21 -1.81", "Hf 0.51 -2.95 -1.84", "Hf -4.85 0.13 -1.83", "Hf 0.63 3.28 -2.23", "Hf -2.96 3.21 -2.09"]}}, "states_in_HSE06+D3(BJ)": {"flat": {"moment_of_the_cell_muB": 0.0, "highest_filled_and_lowest_empty_level_on_the_mesh_from_the_vacuum_eV": [-4.63, -3.85]}, "heaped": {"moment_of_the_cell_muB": 0.0, "highest_filled_and_lowest_empty_level_on_the_mesh_from_the_vacuum_eV": [-4.23, -4.13]}, "clean slab": {"band_edges_from_the_vacuum_on_a_3x3_mesh_through_Gamma_eV": [-7.02, -4.89]}, "D3's_part_of_heaped_less_flat_which_can_jump_with_coordination_eV": 0.1}, "lone_adatom": {"binding_against_the_free_atom_eV": {"r²SCAN+rVV10": 3.08, "PBEsol": 4.63, "rev-vdW-DF2": 4.08, "HSE06+D3(BJ)": 3.31}, "in_r²SCAN+rVV10": {"each_atom's_nearest_in_the_slab_ang": ["S 2.32, S 2.33, S 2.33"], "heights_over_the_clean_slab's_highest_atom_but_H_ang": [0.75], "largest_move_of_a_slab_atom_but_H_ang": 0.17, "bader_charge_e": 0.68, "atoms'_Hirshfeld_moments_muB": [0.0], "moment_of_the_cell_muB": 0.0, "highest_filled_and_lowest_empty_level_on_the_mesh_from_the_vacuum_eV": [-5.76, -4.69]}}, "free_atom's_unpaired_electrons": {"r²SCAN+rVV10": 6.0, "PBEsol": 6.0, "rev-vdW-DF2": 6.0, "HSE06+D3(BJ)": 6.0}, "bulk_metal_cohesive_energy_eV": {"r²SCAN+rVV10": 5.99, "PBEsol": 7.12, "rev-vdW-DF2": 6.76}, "clean_slab_in_r²SCAN+rVV10": {"band_edges_from_the_vacuum_on_a_3x3_mesh_through_Gamma_eV": [-6.71, -5.08]}, "other_runs": "Those of the lone adatom, the clean slab and the other references are in this pair's record of two atoms, and each smaller cluster's in its own.", "notes_on_the_results": {"doubts": ["With 2, 3 and 4 Mo a reacted structure lies lower in r²SCAN+rVV10, so the intact ones that the energies use are only metastable.", "The program questioned the state or energy of the heaped cluster in HSE06+D3(BJ) (changed_filling, unconfirmed_state)."]}, "run_times": ["relaxations with a learned potential, and not DFT, 5 runs (52 atoms): 1 to 19 s each on one shared H100.", "search for a cluster's structures on the learned potential PET-MAD-S v1.6.0 (52 atoms): 199 s on 8 vCPUs (Intel Xeon).", "search for a cluster's structures on the learned potential PET-OMat-S v1.0.0 (52 atoms): 269 s on 8 vCPUs (Intel Xeon).", "r²SCAN+rVV10 points of a first look at a cluster, in the DFT code, 14 runs (52 atoms): 203 to 2,198 s each on 8 vCPUs (AMD EPYC, AMD EPYC 9755, Intel Xeon).", "r²SCAN+rVV10 points of a first look at a cluster (first steps chosen on PET-MAD-S v1.6.0, corrected to them), in the DFT code, 5 runs (52 atoms): 367 to 935 s each on 8 vCPUs (AMD EPYC, Intel Xeon).", "r²SCAN+rVV10 points of a first look at a cluster (first steps chosen on PET-OMat-S v1.0.0, corrected to them), in the DFT code, 4 runs (52 atoms): 602 to 1,031 s each on 8 vCPUs (AMD EPYC 9755, Intel Xeon).", "r²SCAN+rVV10 points that relax a cluster (first steps chosen on PET-OMat-S v1.0.0, corrected to them), in the DFT code (52 atoms): 1,513 s on 8 vCPUs (Intel Xeon).", "r²SCAN+rVV10 points that relax a cluster, in the DFT code, 2 runs (52 atoms): 252 to 318 s each on 8 vCPUs (AMD EPYC 9755, Intel Xeon).", "r²SCAN+rVV10 points that relax a cluster (first steps chosen on PET-MAD-S v1.6.0, corrected to them), in the DFT code (52 atoms): 254 s on 8 vCPUs (AMD EPYC 9755).", "r²SCAN+rVV10 points that relax a cluster, with the search for lower states (first steps chosen on PET-OMat-S v1.0.0, corrected to them), in the DFT code (52 atoms): 1,265 s on 16 vCPUs (Intel Xeon 6975P-C).", "r²SCAN+rVV10 points that relax a cluster, with the search for lower states, in the DFT code, 2 runs (52 atoms): 437 to 684 s each on 16 vCPUs (AMD EPYC 9755, AMD EPYC 9R45).", "PBEsol points that relax a cluster, with the search for lower states (first steps chosen on PET-OMat-S v1.0.0, corrected to them), in the DFT code (52 atoms): 501 s on 16 vCPUs (Intel Xeon).", "rev-vdW-DF2 points that relax a cluster, with the search for lower states (first steps chosen on PET-OMat-S v1.0.0, corrected to them), in the DFT code (52 atoms): 285 s on 16 vCPUs (AMD EPYC).", "HSE06+D3(BJ) single point of a cluster on its slab, with the search for lower states, in the DFT code, 2 runs (52 atoms): 3,070 to 7,445 s each on 32 vCPUs (AMD EPYC 9755).", "r²SCAN+rVV10 single points of a cluster lifted off its slab, with the search for lower states, in the DFT code, 2 runs (4 atoms): 352 to 864 s each on 8 vCPUs (AMD EPYC 9755, Intel Xeon).", "PBEsol points that relax a cluster, with the search for lower states, in the DFT code (52 atoms): 361 s on 16 vCPUs (Intel Xeon).", "rev-vdW-DF2 points that relax a cluster, with the search for lower states, in the DFT code (52 atoms): 451 s on 16 vCPUs (Intel Xeon)."]}